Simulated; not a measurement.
{"formula": "Ba2CaIr4Ge4", "space_group": "Cmcm", "property": "Bader charges", "method": {"name": "r²SCAN, with Bader's analysis of the density", "program": "our DFT code", "known_error": "In our tests on over 100 crystals, our DFT code's and VASP's mean charges of an element differed by 0.01 e in the median, and by about 0.3 e at most, in perchlorates, where our DFT code's match a calculation with all the electrons."}, "notes": ["Sites are numbered by element in the order of the structure's list, and are given only where an element's atoms differ by 0.05 e or more.", "A Bader charge is not an oxidation state: in a salt it's usually smaller, and in an alloy it also counts how the atoms share the space.", "Our own script averages the atoms' charges, and gives any maximum of the density on a bond between two like atoms of a non-metal or metalloid to those atoms.", "Electrons between the atoms, as in an electride, count as an atom's unless the density has a maximum there.", "The values leave out spin–orbit coupling."], "values": {"mean_charges_e": {"Ba": 1.25, "Ca": 1.37, "Ir": -1.07, "Ge": 0.1}, "charges_of_unlike_sites_e": {"Ir1": -1.12, "Ir2": -1.02, "Ge1": 0.07, "Ge2": 0.13}, "mean_basin_volumes_Å3": {"Ba": 26.4, "Ca": 14.3, "Ir": 24.1, "Ge": 18.7}}, "structure": {"cell": {"a": 10.881, "b": 7.509, "c": 11.669}, "sites": [["Ba", "8e", 0.212, 0, 0], ["Ca", "4c", 0, 0.0073, 0.25], ["Ir", "8f", 0, 0.3462, 0.6273], ["Ir", "8g", 0.1313, 0.3744, 0.25], ["Ge", "8f", 0, 0.327, 0.0782], ["Ge", "8g", 0.187, 0.6965, 0.25]], "relaxed_in": "r²SCAN", "starting_structure": "a guess, made by putting other elements into another crystal's structure, and relaxing or resizing it with learned potentials"}, "ground_state": {"method": "r²SCAN", "program": "our DFT code", "energy_above_hull_meV_per_atom": 0, "magnetic_order": "none"}, "run_times": {"this_property": ["Our DFT code, r²SCAN single point with Bader charges (22 atoms, 240 k-points): 47 s on 16 vCPUs (AMD EPYC)."]}}